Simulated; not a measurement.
{"material": "Immm Li₂PdO₂(001) on P3₁21 GeO₂(10-10)", "family": "junctions of semiconductors and insulators", "design": {"substrate": "GeO2 P3_121", "film": "Li2PdO2", "fit": 1}, "method": "One abrupt interface between two stoichiometric slabs in vacuum, at 0 K, with the film strained to the substrate. Indices are on the axes of each space group's standard setting. Each crystal was relaxed beforehand in r²SCAN+rVV10 in VASP. The learned potential PET-MAD ranked its faces and endings, and with D3 chose the arrangement, and but for magnetic metals and some other magnets set the film's thinning and inner displacements and each slab's far face, which DFT holds as they are. r²SCAN+rVV10 in our DFT code (PAW, 480 eV, dipole correction) relaxed up to 6 Å on each side of the interface, and the same atoms of each slab alone, for up to three pairs of endings. The values are those of the pair whose joined cell has the lowest energy in that DFT, once their unlike far faces are allowed for. The joined cells have the same atoms, and what one far face costs more than another is taken from single points of the same method, on slabs as wide as one repeat of the ending, which have those far faces, as the potential relaxed them, under the same top. Band edges are those of the unstrained bulk crystals in HSE06, plus any spin–orbit shift, lined up by the atoms' potentials in each slab's middle, and followed to the interface along any field there. The spin–orbit shifts of GeO₂ and Li₂PdO₂ are from r²SCAN in VASP.", "check_against_measurements": {"summary": "The valence offsets were compared with published measurements on 103 pairs, whatever face was measured, and the conduction offsets on 40, many of them derived from measured gaps. They were 0.91 and 0.93 eV off (root mean square). Half of the valence offsets were within 0.38 eV, but 19 missed by over 1 eV, and the worst by 3.9 eV. Sorted afterwards, those with a face that is said to be made neutral by a partly filled plane, or with a warning of a field, did no better than predicting no change, and those with a gap of over 6 eV were about 1.2 eV off. The work and the dipole are unchecked. About a fifth of the library was added after this comparison: most of its magnets, ordered alloys and semimetals, every crystal of over 24 atoms, and those with Pr, Nd or a noble gas.", "properties": {"valence offset": {"bar": "missed, with a mean error in a change of 0.92 eV, against a bar of 0.35 and 1.76 for predicting no change", "least_change_taken_as_resolved": "0.95 eV"}, "conduction offset": {"bar": "missed, with a mean error in a change of 0.70 eV, against a bar of 0.35 and 1.42 for predicting no change", "least_change_taken_as_resolved": "0.95 eV"}}}, "known_limit": "Our DFT code often warns that a k-mesh, which is shifted off Γ, lacks the crystal's symmetry. For 107 bulk crystals with that warning, the HSE06 gaps were within 0.1 eV of VASP's. Its effect on the slabs is untested.", "warnings": ["Nothing tests how far the two crystals would react in time, or whether this interface could be grown. Other faces, endings or oxygen contents can give very different values."], "caution": "Some of these results are doubtful; see the notes after them.", "substrate": {"formula": "GeO2", "space_group": "P3_121", "lattice_lengths_A": [4.927, 4.927, 5.651], "face": "(10-10)", "cells_in_the_ending": 1, "outer_planes_before_relaxing": "O, Ge at 0.4 Å, O at 0.7 Å, O at 1.7 Å", "on_the_relaxed_bare_face": "each element's outermost atom lies at a depth of 0.0 Å for O and 0.9 Å for Ge", "hse06_gap_eV": 5.43, "r2scan_rvv10_gap_without_spin_orbit_coupling_eV": 4.14, "spin_orbit_coupling_included": true, "bare_ionisation_energy_eV": 9.72, "bare_electron_affinity_eV": 4.29}, "film": {"formula": "Li2PdO2", "space_group": "Immm", "lattice_lengths_A": [2.988, 3.732, 9.159], "face": "(001)", "cells_in_the_ending": 1, "outer_planes_before_relaxing": "Li, O at 0.4 Å, Pd at 1.8 Å", "on_the_relaxed_bare_face": "each element's outermost atom lies at a depth of 0.0 Å for Li, 0.2 Å for O and 1.5 Å for Pd", "note": "The lattice lengths are the unstrained crystal's, and the bare levels the strained film's.", "hse06_gap_eV": 3.21, "r2scan_rvv10_gap_without_spin_orbit_coupling_eV": 1.61, "spin_orbit_coupling_included": true, "bare_ionisation_energy_eV": 5.1, "bare_electron_affinity_eV": 1.9}, "fit": "5 cells of Li₂PdO₂(001) on 2 of GeO₂(10-10), with [110] along [1-210], in 55.7 Å² and 215 atoms; the film is strained by +3.2% and −3.2% in the plane and +0.2% along its normal", "values": {"valence_offset_eV": 3.59, "conduction_offset_eV": 1.36, "work_of_separation_J_per_m2": 1.01, "shortest_distance_across_A": 1.74, "interface_dipole_eV": -1.03, "alignment": "staggered (type II), with the lower conduction edge in GeO₂ and the higher valence edge in Li₂PdO₂"}, "standard_errors": {}, "definitions": {"valence_offset_eV": "The film's valence edge less the substrate's.", "conduction_offset_eV": "The film's conduction edge less the substrate's.", "work_of_separation_J_per_m2": "The energy to part the interface into two relaxed slabs, with the film still strained.", "shortest_distance_across_A": "The shortest distance between an atom of the substrate and one of the film.", "interface_dipole_eV": "How far joining raises the film's levels against the substrate's, from where a common vacuum level puts them."}, "search": ["the learned potential PET-MAD, with D3's dispersion, relaxed 32 placings of 2 pairs of endings, and has a work of separation of 1.18 J/m² for this one", "GeO₂ ends, before relaxing and in one cell of its face, in O, Ge at 0.4 Å, O at 0.7 Å, O at 1.7 Å", "Li₂PdO₂ ends, before relaxing and in one cell of its face, in Li, O at 0.4 Å, Pd at 1.8 Å"], "other_endings": null, "bonding": "shortest distance across 1.74 Å (O–Ge, the film's atom first); contacts within 1.17 times their covalent radii and 0.7 Å of both atoms' shortest: O–Ge 3.6 per nm² at 1.74–1.78 Å, Li–O 18.0 per nm² at 1.80–2.25 Å", "structure": {"cell_A": [[4.927, 0.0, 0.0], [0.0, 11.301, 0.0], [0.0, 0.0, 56.0]], "symbols": "O O Ge Ge O O O Ge O O O Ge Ge O O O Ge O O O Ge Ge O O O Ge O O O Ge Ge O O O Ge O O O Ge Ge O O O Ge O O O Ge Ge O O O Ge O O O Ge Ge O O O Ge O O O Ge Ge O O O Ge O O O Ge Ge O O O Ge O O O Ge Ge O O O Ge O Li O Pd O Li Li O Pd O Li Li O Pd O Li Li O Pd O Li Li O Pd O Li Li O Pd O Li Li O Pd O Li Li O Pd O Li Li O Pd O Li Li O Pd O Li Li O Pd O Li Li O Pd O Li Li O Pd O Li Li O Pd O Li Li O Pd O Li Li O Pd O Li Li O Pd O Li Li O Pd O Li Li O Pd O Li Li O Pd O Li Li O Pd O Li Li O Pd O Li Li O Pd O Li Li O Pd O Li Li O Pd O Li", "substrate_atoms": 90, "positions_from_the_learned_potential_A": [[1.28, 1.76, 6.51], [1.88, 4.44, 6.91], [3.36, 4.08, 7.65], [1.12, 0.38, 7.39], [4.4, 5.41, 7.76], [3.79, 2.59, 8.34], [1.83, 0.46, 9.07], [2.71, 1.86, 9.56], [1.73, 3.27, 9.93], [3.75, 1.38, 10.87], [4.37, 4.26, 11.23], [1.1, 3.77, 11.48], [3.56, 0.0, 11.93], [1.91, 5.16, 12.16], [1.3, 2.37, 12.51], [4.19, 0.49, 13.48], [0.26, 1.88, 13.83], [4.19, 3.28, 14.18], [1.3, 1.4, 15.15], [1.91, 4.26, 15.5], [3.56, 3.77, 15.74], [1.1, 0.0, 16.19], [4.37, 5.16, 16.43], [3.76, 2.37, 16.78], [1.73, 0.49, 17.75], [2.73, 1.88, 18.1], [1.73, 3.28, 18.45], [3.76, 1.4, 19.42], [4.37, 4.26, 19.77], [1.1, 3.77, 20.0], [3.56, 0.0, 20.46], [1.91, 5.16, 20.7], [1.3, 2.37, 21.05], [4.2, 0.46, 22.03], [0.27, 1.86, 22.35], [4.22, 3.27, 22.7], [1.19, 1.43, 23.76], [1.93, 4.34, 23.85], [3.56, 3.79, 24.2], [1.12, 11.29, 24.76], [4.36, 5.24, 24.88], [3.56, 2.56, 25.42], [1.94, 0.56, 26.21], [2.25, 2.28, 26.56], [0.94, 3.35, 26.57], [1.28, 7.41, 6.51], [1.88, 10.09, 6.91], [3.36, 9.73, 7.65], [1.12, 6.03, 7.39], [4.4, 11.06, 7.76], [3.79, 8.24, 8.34], [1.83, 6.11, 9.07], [2.71, 7.51, 9.56], [1.73, 8.92, 9.93], [3.75, 7.03, 10.87], [4.37, 9.92, 11.23], [1.1, 9.42, 11.48], [3.56, 5.65, 11.93], [1.91, 10.81, 12.16], [1.3, 8.02, 12.51], [4.19, 6.14, 13.48], [0.26, 7.53, 13.83], [4.19, 8.93, 14.18], [1.3, 7.05, 15.15], [1.91, 9.91, 15.5], [3.56, 9.42, 15.74], [1.1, 5.65, 16.19], [4.37, 10.81, 16.43], [3.76, 8.02, 16.78], [1.73, 6.14, 17.75], [2.73, 7.53, 18.1], [1.73, 8.93, 18.45], [3.76, 7.05, 19.42], [4.37, 9.91, 19.77], [1.1, 9.42, 20.0], [3.56, 5.65, 20.46], [1.91, 10.81, 20.7], [1.3, 8.02, 21.05], [4.21, 6.13, 22.02], [0.26, 7.54, 22.35], [4.15, 8.83, 22.87], [1.28, 7.13, 23.72], [1.94, 9.98, 23.94], [3.51, 9.38, 24.38], [1.12, 5.65, 24.61], [4.39, 10.77, 25.06], [3.48, 8.23, 25.77], [1.76, 6.16, 26.19], [1.98, 7.9, 26.74], [1.09, 9.31, 26.64], [0.06, 8.75, 49.49], [3.52, 9.89, 49.35], [2.53, 8.77, 48.0], [1.55, 7.64, 46.6], [0.07, 8.76, 46.13], [2.53, 8.77, 45.24], [4.01, 7.64, 44.78], [0.06, 8.77, 43.41], [4.0, 7.64, 42.02], [0.56, 6.51, 41.57], [0.06, 8.77, 40.65], [3.51, 9.9, 40.2], [2.53, 8.77, 38.82], [1.54, 7.64, 37.43], [0.06, 8.77, 36.98], [4.5, 11.03, 36.06], [1.05, 9.9, 35.61], [0.06, 8.77, 34.22], [4.02, 7.62, 32.85], [0.59, 6.51, 32.38], [0.07, 8.78, 31.44], [3.45, 9.93, 31.16], [2.64, 8.72, 29.76], [2.11, 7.32, 28.4], [4.34, 9.83, 26.93], [2.03, 11.01, 49.49], [0.57, 0.85, 49.35], [4.51, 11.03, 48.0], [3.52, 9.9, 46.6], [2.04, 11.02, 46.13], [4.5, 11.03, 45.24], [1.05, 9.9, 44.78], [2.03, 11.03, 43.41], [1.05, 9.9, 42.02], [2.53, 8.77, 41.57], [2.03, 11.03, 40.65], [0.56, 0.86, 40.2], [4.5, 11.03, 38.82], [3.51, 9.9, 37.43], [2.03, 11.03, 36.98], [1.54, 1.99, 36.06], [3.02, 0.86, 35.61], [2.03, 11.03, 34.22], [1.04, 9.9, 32.86], [2.53, 8.76, 32.42], [2.0, 11.03, 31.51], [0.57, 0.92, 31.11], [4.45, 11.08, 29.77], [3.41, 9.99, 28.46], [1.8, 10.74, 27.8], [1.05, 4.23, 49.49], [4.51, 5.37, 49.35], [3.52, 4.25, 48.0], [2.53, 3.12, 46.6], [1.05, 4.24, 46.13], [3.52, 4.25, 45.24], [0.07, 3.12, 44.78], [1.05, 4.25, 43.41], [0.06, 3.12, 42.02], [1.54, 1.99, 41.57], [1.05, 4.25, 40.65], [4.5, 5.38, 40.2], [3.51, 4.25, 38.82], [2.53, 3.12, 37.43], [1.05, 4.25, 36.98], [0.56, 6.51, 36.06], [2.04, 5.38, 35.61], [1.05, 4.25, 34.22], [0.06, 3.14, 32.85], [1.54, 2.01, 32.39], [1.07, 4.24, 31.38], [4.44, 5.38, 30.92], [3.62, 4.15, 29.53], [2.98, 2.54, 28.19], [1.26, 4.81, 27.63], [4.0, 1.97, 49.49], [2.54, 3.11, 49.35], [1.55, 1.99, 48.0], [0.56, 0.86, 46.6], [4.01, 1.98, 46.13], [1.55, 1.99, 45.24], [3.02, 0.86, 44.78], [4.01, 1.99, 43.41], [3.02, 0.86, 42.02], [4.5, 11.03, 41.57], [4.0, 1.99, 40.65], [2.53, 3.12, 40.2], [1.54, 1.99, 38.82], [0.55, 0.86, 37.43], [4.0, 1.99, 36.98], [3.51, 4.25, 36.06], [0.06, 3.12, 35.61], [4.01, 1.99, 34.22], [3.01, 0.88, 32.87], [4.48, 11.03, 32.43], [4.02, 1.98, 31.49], [2.61, 3.11, 30.97], [1.7, 1.82, 29.69], [0.6, 0.75, 28.43], [4.76, 2.3, 27.73], [3.02, 6.49, 49.49], [1.55, 7.63, 49.35], [0.56, 6.51, 48.0], [4.5, 5.38, 46.6], [3.02, 6.5, 46.13], [0.56, 6.51, 45.24], [2.04, 5.38, 44.78], [3.02, 6.51, 43.41], [2.03, 5.38, 42.02], [3.51, 4.25, 41.57], [3.02, 6.51, 40.65], [1.54, 7.64, 40.2], [0.56, 6.51, 38.82], [4.5, 5.38, 37.43], [3.02, 6.51, 36.98], [2.53, 8.77, 36.06], [4.01, 7.64, 35.61], [3.02, 6.51, 34.22], [2.05, 5.36, 32.84], [3.51, 4.24, 32.33], [3.03, 6.51, 31.46], [1.55, 7.58, 31.06], [0.63, 6.46, 29.62], [4.58, 5.35, 28.25], [3.8, 5.81, 26.66]], "relaxed_positions_A": [[1.28, 1.76, 6.51], [1.88, 4.44, 6.91], [3.36, 4.08, 7.65], [1.12, 0.38, 7.39], [4.4, 5.41, 7.76], [3.79, 2.59, 8.34], [1.83, 0.46, 9.07], [2.71, 1.86, 9.56], [1.73, 3.27, 9.93], [3.75, 1.38, 10.87], [4.37, 4.26, 11.23], [1.1, 3.77, 11.48], [3.56, 0.0, 11.93], [1.91, 5.16, 12.16], [1.3, 2.37, 12.51], [4.19, 0.49, 13.48], [0.26, 1.88, 13.83], [4.19, 3.28, 14.18], [1.3, 1.4, 15.15], [1.91, 4.26, 15.5], [3.56, 3.77, 15.74], [1.1, 0.0, 16.19], [4.37, 5.16, 16.43], [3.76, 2.37, 16.78], [1.73, 0.49, 17.75], [2.73, 1.88, 18.1], [1.73, 3.28, 18.45], [3.76, 1.4, 19.42], [4.37, 4.26, 19.77], [1.1, 3.77, 20.0], [3.56, 0.0, 20.46], [1.91, 5.16, 20.7], [1.3, 2.37, 21.05], [4.2, 0.47, 22.01], [0.28, 1.85, 22.37], [4.23, 3.27, 22.7], [1.22, 1.39, 23.75], [1.95, 4.35, 23.8], [3.56, 3.8, 24.2], [1.15, 11.25, 24.77], [4.35, 5.26, 24.85], [3.55, 2.55, 25.39], [1.96, 0.57, 26.19], [2.22, 2.3, 26.54], [0.94, 3.41, 26.46], [1.28, 7.41, 6.51], [1.88, 10.09, 6.91], [3.36, 9.73, 7.65], [1.12, 6.03, 7.39], [4.4, 11.06, 7.76], [3.79, 8.24, 8.34], [1.83, 6.11, 9.07], [2.71, 7.51, 9.56], [1.73, 8.92, 9.93], [3.75, 7.03, 10.87], [4.37, 9.92, 11.23], [1.1, 9.42, 11.48], [3.56, 5.65, 11.93], [1.91, 10.81, 12.16], [1.3, 8.02, 12.51], [4.19, 6.14, 13.48], [0.26, 7.53, 13.83], [4.19, 8.93, 14.18], [1.3, 7.05, 15.15], [1.91, 9.91, 15.5], [3.56, 9.42, 15.74], [1.1, 5.65, 16.19], [4.37, 10.81, 16.43], [3.76, 8.02, 16.78], [1.73, 6.14, 17.75], [2.73, 7.53, 18.1], [1.73, 8.93, 18.45], [3.76, 7.05, 19.42], [4.37, 9.91, 19.77], [1.1, 9.42, 20.0], [3.56, 5.65, 20.46], [1.91, 10.81, 20.7], [1.3, 8.02, 21.05], [4.22, 6.13, 22.0], [0.28, 7.53, 22.37], [4.16, 8.83, 22.85], [1.29, 7.1, 23.71], [1.97, 9.99, 23.88], [3.52, 9.38, 24.37], [1.13, 5.63, 24.64], [4.38, 10.79, 25.0], [3.5, 8.23, 25.74], [1.75, 6.18, 26.19], [1.98, 7.95, 26.72], [1.11, 9.38, 26.5], [0.08, 8.76, 49.5], [3.54, 9.9, 49.36], [2.55, 8.77, 48.01], [1.56, 7.64, 46.61], [0.08, 8.77, 46.14], [2.55, 8.77, 45.25], [4.03, 7.64, 44.79], [0.08, 8.78, 43.42], [4.02, 7.65, 42.03], [0.57, 6.52, 41.58], [0.08, 8.78, 40.66], [3.53, 9.91, 40.21], [2.54, 8.78, 38.82], [1.56, 7.65, 37.44], [0.08, 8.78, 36.99], [4.51, 11.04, 36.07], [1.07, 9.91, 35.62], [0.08, 8.78, 34.23], [4.04, 7.63, 32.85], [0.61, 6.54, 32.41], [0.09, 8.79, 31.45], [3.47, 9.94, 31.14], [2.63, 8.75, 29.76], [2.09, 7.38, 28.37], [4.38, 9.91, 26.94], [2.05, 11.02, 49.5], [0.58, 0.86, 49.36], [4.52, 11.03, 48.01], [3.53, 9.9, 46.61], [2.05, 11.03, 46.14], [4.52, 11.03, 45.25], [1.07, 9.9, 44.79], [2.05, 11.04, 43.42], [1.06, 9.91, 42.03], [2.54, 8.78, 41.58], [2.05, 11.04, 40.66], [0.57, 0.86, 40.21], [4.51, 11.04, 38.82], [3.53, 9.91, 37.44], [2.05, 11.04, 36.99], [1.56, 1.99, 36.07], [3.04, 0.86, 35.62], [2.05, 11.04, 34.23], [1.05, 9.9, 32.86], [2.55, 8.78, 32.43], [2.01, 11.04, 31.52], [0.59, 0.93, 31.09], [4.46, 11.08, 29.74], [3.4, 9.99, 28.42], [1.8, 10.78, 27.82], [1.06, 4.24, 49.5], [4.52, 5.38, 49.36], [3.54, 4.25, 48.01], [2.55, 3.12, 46.61], [1.07, 4.25, 46.14], [3.53, 4.25, 45.25], [0.09, 3.12, 44.79], [1.07, 4.26, 43.42], [0.08, 3.13, 42.03], [1.56, 2.0, 41.58], [1.06, 4.25, 40.66], [4.52, 5.38, 40.21], [3.53, 4.26, 38.82], [2.54, 3.13, 37.44], [1.06, 4.26, 36.99], [0.57, 6.52, 36.07], [2.05, 5.38, 35.62], [1.07, 4.26, 34.23], [0.08, 3.15, 32.85], [1.55, 2.0, 32.41], [1.08, 4.24, 31.42], [4.45, 5.39, 30.91], [3.6, 4.18, 29.54], [2.94, 2.58, 28.15], [1.27, 4.8, 27.63], [4.02, 1.98, 49.5], [2.55, 3.12, 49.36], [1.57, 1.99, 48.01], [0.58, 0.86, 46.61], [4.02, 1.99, 46.14], [1.56, 1.99, 45.25], [3.04, 0.86, 44.79], [4.02, 1.99, 43.42], [3.04, 0.87, 42.03], [4.51, 11.04, 41.58], [4.02, 1.99, 40.66], [2.54, 3.12, 40.21], [1.56, 1.99, 38.82], [0.57, 0.87, 37.44], [4.02, 2.0, 36.99], [3.53, 4.25, 36.07], [0.08, 3.12, 35.62], [4.02, 1.99, 34.23], [3.03, 0.88, 32.87], [4.49, 11.03, 32.43], [4.03, 1.99, 31.5], [2.62, 3.12, 30.97], [1.67, 1.86, 29.67], [0.58, 0.81, 28.38], [4.74, 2.38, 27.72], [3.04, 6.5, 49.5], [1.57, 7.64, 49.36], [0.58, 6.51, 48.01], [4.52, 5.38, 46.61], [3.04, 6.51, 46.14], [0.58, 6.51, 45.25], [2.06, 5.38, 44.79], [3.04, 6.52, 43.42], [2.05, 5.39, 42.03], [3.53, 4.26, 41.58], [3.04, 6.52, 40.66], [1.56, 7.65, 40.21], [0.57, 6.52, 38.82], [4.51, 5.39, 37.44], [3.04, 6.52, 36.99], [2.54, 8.78, 36.07], [4.02, 7.65, 35.62], [3.04, 6.52, 34.23], [2.06, 5.36, 32.84], [3.52, 4.24, 32.36], [3.04, 6.51, 31.49], [1.56, 7.58, 31.05], [0.63, 6.47, 29.61], [4.58, 5.36, 28.23], [3.81, 5.88, 26.68]], "largest_force_eV_per_A": 0.052}, "notes_on_the_results": {"warnings": ["Alone, the slab of GeO₂ has states deep in its gap, as a face that isn't fully reconstructed does. Its bare levels, the dipole and the work may therefore be far from a real surface's, and so may the line-up where the crystals hardly bond.", "The joined cell has rearranged, moving an atom of Li in Li₂PdO₂ by 1.6 Å, and another search could end elsewhere.", "The crystals have begun to react or mix, and the values include that. These atoms have lost at least half of their shortest bonds to their own crystal, and are bonded to the other: 1 O of Li₂PdO₂ (from Li to Ge) and 3 Li of Li₂PdO₂ (from O to O).", "Alone, the slab of GeO₂ has rearranged, moving an atom of Ge by 1.6 Å. Its bare levels are that slab's, and the work is measured against it.", "The comparison with measurements ranked the pairs of endings by their works of separation less the learned potential's costs of cutting their faces, and wasn't repeated with this ranking.", "The comparison with measurements had no search of the whole zone, and took every spin–orbit shift from r²SCAN, so it doesn't test how the edges of Li₂PdO₂ are found here."], "why_null": "Values of other_endings that aren't known to be sound are left out."}, "run_times": ["structure search with the learned potential PET-MAD and D3 (215 atoms): 949 s on 16 vCPUs (AMD EPYC).", "r²SCAN+rVV10 potentials and edges of a bulk crystal in our DFT code, 2 runs (5 to 9 atoms): 4 to 11 s each on 16 vCPUs (AMD EPYC, Intel Xeon).", "HSE06 band edges of a bulk crystal in our DFT code, 2 runs (5 to 9 atoms): 6 to 9 s each on 16 vCPUs (AMD EPYC).", "r²SCAN+rVV10 relaxation of a slab in our DFT code, 5 runs (90 to 215 atoms): 54 to 1,131 s each on 16 vCPUs (Intel Xeon).", "r²SCAN+rVV10 single point of a slab in our DFT code, 5 runs (90 to 215 atoms): 32 to 321 s each on 16 vCPUs (Intel Xeon).", "r²SCAN+rVV10 single points of two or three slabs that differ in their far faces, for the ranking, in our DFT code (45 to 54 atoms): 182 s on 16 vCPUs (Intel Xeon).", "HSE06 band edges of GeO₂, at listed points and over the zone, in our DFT code (9 atoms): 12 s on 16 vCPUs (Intel Xeon).", "HSE06 band edges of Li₂PdO₂, at listed points and over the zone, in our DFT code (5 atoms): 8 s on 16 vCPUs (Intel Xeon)."]}